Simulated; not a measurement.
{"material": "P-3m1 CaMg₂Sb₂(0001) on Pnma Sb₂Se₃(100)", "family": "junctions of semiconductors and insulators", "design": {"substrate": "Sb2Se3", "film": "CaMg2Sb2", "fit": 1}, "method": "One abrupt interface between two stoichiometric slabs in vacuum, at 0 K, with the film strained to the substrate. Indices are on the axes of each space group's standard setting. Each crystal was relaxed beforehand in r²SCAN+rVV10 in VASP. The learned potential PET-MAD ranked its faces and endings, and with D3 chose the arrangement, and but for magnetic metals and some other magnets set the film's thinning and inner displacements and each slab's far face, which DFT holds as they are. r²SCAN+rVV10 in our DFT code (PAW, 480 eV, dipole correction) relaxed up to 6 Å on each side of the interface, and the same atoms of each slab alone, for up to three pairs of endings. The values are those of the pair with the highest work of separation less the cost of its two cuts, which is the potential's less what the bare slabs gain in DFT. Band edges are those of the unstrained bulk crystals in HSE06, plus any spin–orbit shift from r²SCAN in VASP, lined up by the atoms' potentials in each slab's middle, and followed to the interface along any field there.", "check_against_measurements": {"summary": "The valence offsets were compared with published measurements on 103 pairs, whatever face was measured, and the conduction offsets on 40, many of them derived from measured gaps. They were 0.91 and 0.93 eV off (root mean square). Half of the valence offsets were within 0.38 eV, but 19 missed by over 1 eV, and the worst by 3.9 eV. Sorted afterwards, those with a face that is said to be made neutral by a partly filled plane, or with a warning of a field, did no better than predicting no change, and those with a gap of over 6 eV were about 1.2 eV off. The work and the dipole are unchecked. About a fifth of the library was added after this comparison: most of its magnets, ordered alloys and semimetals, every crystal of over 24 atoms, and those with Pr, Nd or a noble gas.", "properties": {"valence offset": {"bar": "missed, with a mean error in a change of 0.92 eV, against a bar of 0.35 and 1.76 for predicting no change", "least_change_taken_as_resolved": "0.95 eV"}, "conduction offset": {"bar": "missed, with a mean error in a change of 0.70 eV, against a bar of 0.35 and 1.42 for predicting no change", "least_change_taken_as_resolved": "0.95 eV"}}}, "warnings": ["Nothing tests how far the two crystals would react in time, or whether this interface could be grown. Other faces, endings or oxygen contents can give very different values."], "substrate": {"formula": "Sb2Se3", "space_group": "Pnma", "lattice_lengths_A": [11.993, 3.991, 11.636], "face": "(100)", "cells_in_the_ending": 1, "outer_planes_before_relaxing": "Se, SbSe at 0.9 Å, SbSe at 2.0 Å, SbSe at 3.0 Å", "on_the_relaxed_bare_face": "each element's outermost atom lies at a depth of 0.0 Å for Se and 0.9 Å for Sb", "hse06_gap_eV": 1.34, "r2scan_rvv10_gap_without_spin_orbit_coupling_eV": 1.12, "spin_orbit_coupling_included": true, "bare_ionisation_energy_eV": 5.47, "bare_electron_affinity_eV": 4.13}, "film": {"formula": "CaMg2Sb2", "space_group": "P-3m1", "lattice_lengths_A": [4.652, 4.652, 7.538], "face": "(0001)", "cells_in_the_ending": 1, "outer_planes_before_relaxing": "Mg, Sb at 0.9 Å, Ca at 2.8 Å", "on_the_relaxed_bare_face": "each element's outermost atom lies at a depth of 0.0 Å for Mg, 0.6 Å for Sb and 2.6 Å for Ca", "note": "The lattice lengths are the unstrained crystal's, and the bare levels the strained film's.", "hse06_gap_eV": 1.17, "r2scan_rvv10_gap_without_spin_orbit_coupling_eV": 1.15, "spin_orbit_coupling_included": true, "bare_ionisation_energy_eV": 3.8, "bare_electron_affinity_eV": 2.63}, "fit": "5 cells of CaMg₂Sb₂(0001) on 2 of Sb₂Se₃(100), with [1-100] along [010], in 92.9 Å² and 155 atoms; the film is strained by +0.1% and −0.9% in the plane and +0.3% along its normal", "values": {"valence_offset_eV": 1.2, "conduction_offset_eV": 1.04, "work_of_separation_J_per_m2": 0.41, "shortest_distance_across_A": 2.63, "interface_dipole_eV": -0.46, "alignment": "staggered (type II), with the lower conduction edge in Sb₂Se₃ and the higher valence edge in CaMg₂Sb₂"}, "standard_errors": {}, "definitions": {"valence_offset_eV": "The film's valence edge less the substrate's.", "conduction_offset_eV": "The film's conduction edge less the substrate's.", "work_of_separation_J_per_m2": "The energy to part the interface into two relaxed slabs, with the film still strained.", "shortest_distance_across_A": "The shortest distance between an atom of the substrate and one of the film.", "interface_dipole_eV": "How far joining raises the film's levels against the substrate's, from where a common vacuum level puts them."}, "search": ["the learned potential PET-MAD, with D3's dispersion, relaxed 32 placings, and has a work of separation of 0.49 J/m² for this one", "Sb₂Se₃ ends, before relaxing and in one cell of its face, in Se, SbSe at 0.9 Å, SbSe at 2.0 Å, SbSe at 3.0 Å", "CaMg₂Sb₂ ends, before relaxing and in one cell of its face, in Mg, Sb at 0.9 Å, Ca at 2.8 Å"], "other_endings": [], "bonding": "shortest distance across 2.63 Å (Mg–Se, the film's atom first); contacts within 1.17 times their covalent radii and 0.7 Å of both atoms' shortest: Mg–Se 3.2 per nm² at 2.63–2.70 Å, Sb–Sb 1.1 per nm² at 3.17 Å, Mg–Sb 1.1 per nm² at 3.25 Å", "structure": {"cell_A": [[-7.983, 0.0, 0.0], [-3.991, -11.636, 0.0], [0.0, 0.0, 60.48]], "symbols": "Se Sb Se Se Sb Sb Se Se Sb Se Se Sb Se Se Sb Sb Se Se Sb Se Se Sb Se Se Sb Sb Se Se Sb Se Se Sb Se Se Sb Sb Se Se Sb Se Se Sb Se Se Sb Sb Se Se Sb Se Se Sb Se Se Sb Sb Se Se Sb Se Se Sb Se Se Sb Sb Se Se Sb Se Se Sb Se Se Sb Sb Se Se Sb Se Mg Sb Ca Sb Mg Mg Sb Ca Sb Mg Mg Sb Ca Sb Mg Mg Sb Ca Sb Mg Mg Sb Ca Sb Mg Mg Sb Ca Sb Mg Mg Sb Ca Sb Mg Mg Sb Ca Sb Mg Mg Sb Ca Sb Mg Mg Sb Ca Sb Mg Mg Sb Ca Sb Mg Mg Sb Ca Sb Mg Mg Sb Ca Sb Mg Mg Sb Ca Sb Mg Mg Sb Ca Sb Mg", "substrate_atoms": 80, "positions_from_the_learned_potential_A": [[-6.99, -9.42, 7.47], [-5.0, -11.11, 8.34], [-5.0, -6.36, 8.29], [-6.99, -1.55, 9.47], [-6.99, -7.59, 9.53], [-4.99, -3.76, 10.45], [-4.99, -10.14, 10.72], [-6.99, -5.22, 11.55], [-6.99, -0.42, 11.79], [-4.99, -2.25, 12.62], [-6.99, -8.07, 13.57], [-4.99, -6.26, 14.35], [-4.99, -11.0, 14.56], [-6.99, -4.33, 15.45], [-6.99, -9.64, 15.74], [-4.99, -2.0, 16.45], [-4.99, -7.3, 16.73], [-6.99, -0.63, 17.62], [-6.99, -5.38, 17.84], [-4.99, -3.57, 18.62], [-6.99, -9.39, 19.57], [-4.99, -11.2, 20.35], [-4.99, -6.45, 20.56], [-6.99, -1.49, 21.45], [-6.99, -7.81, 21.73], [-4.99, -3.82, 22.45], [-4.99, -10.15, 22.73], [-6.99, -5.18, 23.62], [-6.99, -0.44, 23.83], [-4.99, -2.25, 24.61], [-6.88, -8.01, 25.6], [-4.85, -6.07, 26.41], [-4.9, -10.89, 26.57], [-6.86, -4.35, 27.39], [-6.94, -9.55, 27.77], [-4.72, -2.06, 28.32], [-4.85, -7.31, 28.75], [-7.0, -0.34, 29.81], [-6.9, -5.55, 29.72], [-4.89, -3.51, 30.56], [-10.98, -9.42, 7.47], [-8.99, -11.11, 8.34], [-8.99, -6.36, 8.29], [-2.99, -1.55, 9.47], [-3.0, -7.59, 9.53], [-8.99, -3.76, 10.45], [-8.98, -10.14, 10.72], [-3.0, -5.22, 11.55], [-3.0, -0.42, 11.79], [-1.0, -2.25, 12.62], [-2.99, -8.07, 13.57], [-8.98, -6.26, 14.35], [-8.98, -11.0, 14.56], [-2.99, -4.33, 15.45], [-10.98, -9.64, 15.74], [-1.0, -2.0, 16.45], [-8.98, -7.3, 16.73], [-2.99, -0.63, 17.62], [-2.99, -5.38, 17.84], [-8.98, -3.57, 18.62], [-10.98, -9.39, 19.57], [-8.98, -11.2, 20.35], [-8.98, -6.45, 20.56], [-2.99, -1.49, 21.45], [-2.99, -7.81, 21.73], [-8.98, -3.82, 22.45], [-8.98, -10.15, 22.73], [-2.99, -5.18, 23.62], [-2.99, -0.44, 23.83], [-1.0, -2.25, 24.61], [-2.87, -8.03, 25.57], [-8.83, -6.28, 26.28], [-8.89, -10.96, 26.6], [-2.96, -4.18, 27.54], [-10.85, -9.54, 27.74], [-0.78, -1.53, 28.35], [-8.9, -7.27, 28.77], [-2.89, -0.63, 29.61], [-2.84, -5.19, 30.05], [-8.79, -3.55, 30.47], [-6.64, -6.87, 53.01], [-7.96, -4.54, 52.4], [-5.3, -4.54, 50.44], [-6.63, -6.87, 48.61], [-7.95, -4.54, 47.67], [-6.64, -6.87, 45.7], [-7.96, -4.54, 44.77], [-5.3, -4.54, 42.91], [-6.63, -6.87, 41.04], [-7.95, -4.54, 40.11], [-6.64, -6.87, 38.14], [-7.97, -4.56, 37.24], [-5.35, -4.56, 35.4], [-6.66, -6.82, 33.25], [-8.02, -4.35, 32.86], [-10.63, -9.2, 53.01], [-3.97, -6.87, 52.4], [-9.29, -6.87, 50.44], [-10.62, -9.2, 48.61], [-3.96, -6.87, 47.67], [-10.63, -9.2, 45.7], [-3.97, -6.87, 44.77], [-9.29, -6.87, 42.91], [-10.62, -9.2, 41.04], [-3.96, -6.87, 40.11], [-10.63, -9.2, 38.14], [-3.97, -6.88, 37.21], [-9.29, -6.91, 35.31], [-10.64, -9.25, 33.31], [-3.93, -6.88, 32.76], [-6.64, -2.21, 53.01], [-3.97, -11.53, 52.4], [-9.29, -11.53, 50.44], [-6.63, -2.22, 48.61], [-3.96, -11.52, 47.67], [-6.64, -2.21, 45.7], [-3.97, -11.52, 44.77], [-9.29, -11.52, 42.91], [-6.63, -2.22, 41.04], [-3.96, -11.52, 40.11], [-6.64, -2.21, 38.14], [-3.96, -11.51, 37.25], [-9.27, -11.48, 35.34], [-6.63, -2.15, 33.81], [-7.86, -0.04, 32.37], [-6.64, -11.52, 53.01], [-7.96, -9.2, 52.4], [-5.3, -9.2, 50.44], [-6.63, -11.52, 48.61], [-7.95, -9.2, 47.67], [-6.64, -11.52, 45.7], [-7.96, -9.2, 44.77], [-5.3, -9.2, 42.91], [-6.63, -11.52, 41.04], [-7.95, -9.2, 40.11], [-6.64, -11.52, 38.14], [-7.95, -9.19, 37.21], [-5.26, -9.24, 35.28], [-6.56, -11.54, 33.44], [-7.94, -9.24, 32.74], [-2.65, -4.54, 53.01], [-3.97, -2.22, 52.4], [-1.31, -2.22, 50.44], [-2.64, -4.54, 48.61], [-3.96, -2.22, 47.67], [-2.65, -4.54, 45.7], [-3.97, -2.21, 44.77], [-1.31, -2.22, 42.91], [-2.64, -4.54, 41.04], [-3.96, -2.22, 40.11], [-2.65, -4.54, 38.14], [-3.97, -2.21, 37.25], [-1.33, -2.14, 35.41], [-2.7, -4.57, 33.69], [-4.03, -2.22, 32.75]], "relaxed_positions_A": [[-6.99, -9.42, 7.47], [-5.0, -11.11, 8.34], [-5.0, -6.36, 8.29], [-6.99, -1.55, 9.47], [-6.99, -7.59, 9.53], [-4.99, -3.76, 10.45], [-4.99, -10.14, 10.72], [-6.99, -5.22, 11.55], [-6.99, -0.42, 11.79], [-4.99, -2.25, 12.62], [-6.99, -8.07, 13.57], [-4.99, -6.26, 14.35], [-4.99, -11.0, 14.56], [-6.99, -4.33, 15.45], [-6.99, -9.64, 15.74], [-4.99, -2.0, 16.45], [-4.99, -7.3, 16.73], [-6.99, -0.63, 17.62], [-6.99, -5.38, 17.84], [-4.99, -3.57, 18.62], [-6.99, -9.39, 19.57], [-4.99, -11.2, 20.35], [-4.99, -6.45, 20.56], [-6.99, -1.49, 21.45], [-6.99, -7.81, 21.73], [-4.99, -3.82, 22.45], [-4.99, -10.15, 22.73], [-6.99, -5.18, 23.62], [-6.99, -0.44, 23.83], [-4.99, -2.25, 24.61], [-6.83, -8.03, 25.57], [-4.79, -5.98, 26.52], [-4.88, -10.95, 26.54], [-6.86, -4.38, 27.41], [-6.91, -9.56, 27.75], [-4.67, -2.21, 28.28], [-4.86, -7.33, 28.78], [-7.01, -0.33, 29.84], [-6.9, -5.67, 29.74], [-4.93, -3.46, 30.64], [-10.98, -9.42, 7.47], [-8.99, -11.11, 8.34], [-8.99, -6.36, 8.29], [-2.99, -1.55, 9.47], [-3.0, -7.59, 9.53], [-8.99, -3.76, 10.45], [-8.98, -10.14, 10.72], [-3.0, -5.22, 11.55], [-3.0, -0.42, 11.79], [-1.0, -2.25, 12.62], [-2.99, -8.07, 13.57], [-8.98, -6.26, 14.35], [-8.98, -11.0, 14.56], [-2.99, -4.33, 15.45], [-10.98, -9.64, 15.74], [-1.0, -2.0, 16.45], [-8.98, -7.3, 16.73], [-2.99, -0.63, 17.62], [-2.99, -5.38, 17.84], [-8.98, -3.57, 18.62], [-10.98, -9.39, 19.57], [-8.98, -11.2, 20.35], [-8.98, -6.45, 20.56], [-2.99, -1.49, 21.45], [-2.99, -7.81, 21.73], [-8.98, -3.82, 22.45], [-8.98, -10.15, 22.73], [-2.99, -5.18, 23.62], [-2.99, -0.44, 23.83], [-1.0, -2.25, 24.61], [-2.86, -8.04, 25.58], [-8.79, -6.38, 26.3], [-8.87, -10.99, 26.57], [-2.94, -4.13, 27.58], [-10.84, -9.62, 27.72], [-0.78, -1.56, 28.4], [-8.88, -7.34, 28.77], [-2.9, -0.66, 29.58], [-2.85, -5.08, 30.43], [-8.75, -3.52, 30.54], [-6.68, -6.86, 53.03], [-7.99, -4.53, 52.42], [-5.33, -4.53, 50.46], [-6.67, -6.86, 48.63], [-7.99, -4.53, 47.7], [-6.67, -6.86, 45.72], [-7.99, -4.53, 44.79], [-5.33, -4.53, 42.93], [-6.67, -6.86, 41.07], [-7.99, -4.53, 40.13], [-6.67, -6.86, 38.16], [-8.02, -4.55, 37.2], [-5.39, -4.53, 35.42], [-6.72, -6.83, 33.15], [-7.98, -4.32, 32.91], [-10.67, -9.19, 53.03], [-4.0, -6.86, 52.42], [-9.32, -6.86, 50.46], [-10.66, -9.19, 48.63], [-3.99, -6.86, 47.7], [-10.66, -9.19, 45.72], [-4.0, -6.86, 44.79], [-9.33, -6.86, 42.93], [-10.66, -9.19, 41.07], [-3.99, -6.86, 40.13], [-10.66, -9.19, 38.16], [-4.0, -6.87, 37.19], [-9.31, -6.96, 35.33], [-10.65, -9.29, 33.36], [-4.0, -6.98, 32.81], [-6.68, -2.21, 53.03], [-4.0, -11.52, 52.42], [-9.32, -11.52, 50.46], [-6.67, -2.21, 48.63], [-3.99, -11.51, 47.7], [-6.67, -2.21, 45.72], [-4.0, -11.51, 44.79], [-9.33, -11.51, 42.93], [-6.67, -2.21, 41.07], [-3.99, -11.51, 40.13], [-6.67, -2.21, 38.16], [-3.99, -11.49, 37.26], [-9.29, -11.46, 35.39], [-6.66, -2.11, 33.83], [-7.9, -0.04, 32.37], [-6.68, -11.51, 53.03], [-7.99, -9.19, 52.42], [-5.33, -9.19, 50.46], [-6.67, -11.51, 48.63], [-7.99, -9.19, 47.7], [-6.67, -11.51, 45.72], [-7.99, -9.19, 44.79], [-5.33, -9.19, 42.93], [-6.67, -11.51, 41.07], [-7.99, -9.19, 40.13], [-6.67, -11.51, 38.16], [-7.97, -9.18, 37.22], [-5.3, -9.27, 35.33], [-6.58, -11.51, 33.41], [-7.99, -9.26, 32.66], [-2.68, -4.53, 53.03], [-4.0, -2.21, 52.42], [-1.34, -2.21, 50.46], [-2.67, -4.53, 48.63], [-3.99, -2.21, 47.7], [-2.68, -4.53, 45.72], [-4.0, -2.21, 44.79], [-1.34, -2.21, 42.93], [-2.67, -4.53, 41.07], [-3.99, -2.21, 40.13], [-2.68, -4.53, 38.16], [-4.0, -2.21, 37.23], [-1.35, -2.08, 35.43], [-2.74, -4.59, 33.56], [-4.08, -2.13, 32.78]], "largest_force_eV_per_A": 0.06}, "run_times": ["structure search with the learned potential PET-MAD and D3 (155 atoms): 177 s on 16 vCPUs (Intel Xeon).", "r²SCAN+rVV10 potentials and edges of a bulk crystal in our DFT code, 2 runs (5 to 20 atoms): 6 to 27 s each on 16 vCPUs (AMD EPYC, Intel Xeon).", "HSE06 band edges of a bulk crystal in our DFT code, 2 runs (5 to 20 atoms): 7 to 43 s each on 16 vCPUs (AMD EPYC).", "r²SCAN+rVV10 relaxation of a slab in our DFT code, 3 runs (75 to 155 atoms): 72 to 1,396 s each on 16 vCPUs (Intel Xeon).", "r²SCAN+rVV10 single point of a slab in our DFT code, 3 runs (75 to 155 atoms): 85 to 353 s each on 16 vCPUs (Intel Xeon)."]}